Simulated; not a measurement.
{"material": "Fd-3m ZnAl₂S₄(100) on P3₁21 GeO₂(10-11)", "family": "junctions of semiconductors and insulators", "design": {"substrate": "GeO2 P3_121", "film": "ZnAl2S4", "fit": 1}, "method": "One abrupt interface between two stoichiometric slabs in vacuum, at 0 K, with the film strained to the substrate. Indices are on the axes of each space group's standard setting. Each crystal was relaxed beforehand in r²SCAN+rVV10 in VASP. The learned potential PET-MAD ranked its faces and endings, and with D3 chose the arrangement, and but for magnetic metals and some other magnets set the film's thinning and inner displacements and each slab's far face, which DFT holds as they are. r²SCAN+rVV10 in our DFT code (PAW, 480 eV, dipole correction) relaxed up to 6 Å on each side of the interface, and the same atoms of each slab alone, for up to three pairs of endings. The values are those of the pair with the highest work of separation less the cost of its two cuts, which is the potential's less what the bare slabs gain in DFT. That pair's bare substrate is then looked up in a table, made once beforehand, of the slabs that this library's calculations relaxed for the same cut of that face. The lowest in the same cell and on the same k-mesh is taken, unless one on another mesh, or in a smaller cell that tiles this one, is clearly lower. Any with more paired anions is passed over. The table's slab is run as it stands, in this cell and on this k-mesh, and here it's 0.43 J/m² lower than the search's own. So the work of separation, the substrate's bare levels and the dipole are that slab's. The bare film is the search's own, and may not be its lowest. The field that carries the joined cell's band edges to the interface is still fitted with the search's own slab. Band edges are those of the unstrained bulk crystals in HSE06, plus any spin–orbit shift, lined up by the atoms' potentials in each slab's middle, and followed to the interface along any field there. The spin–orbit shifts of GeO₂ and ZnAl₂S₄ are from r²SCAN in VASP. A bare slab's levels follow its field only until a band edge reaches the Fermi level, but the dipole follows it all the way, as the joined cell's levels do.", "check_against_measurements": {"summary": "The valence offsets were compared with published measurements on 103 pairs, whatever face was measured, and the conduction offsets on 40, many of them derived from measured gaps. They were 0.91 and 0.93 eV off (root mean square). Half of the valence offsets were within 0.38 eV, but 19 missed by over 1 eV, and the worst by 3.9 eV. Sorted afterwards, those with a face that is said to be made neutral by a partly filled plane, or with a warning of a field, did no better than predicting no change, and those with a gap of over 6 eV were about 1.2 eV off. The work and the dipole are unchecked. About a fifth of the library was added after this comparison: most of its magnets, ordered alloys and semimetals, every crystal of over 24 atoms, and those with Pr, Nd or a noble gas.", "properties": {"valence offset": {"bar": "missed, with a mean error in a change of 0.92 eV, against a bar of 0.35 and 1.76 for predicting no change", "least_change_taken_as_resolved": "0.95 eV"}, "conduction offset": {"bar": "missed, with a mean error in a change of 0.70 eV, against a bar of 0.35 and 1.42 for predicting no change", "least_change_taken_as_resolved": "0.95 eV"}}}, "known_limit": "Our DFT code often warns that a k-mesh, which is shifted off Γ, lacks the crystal's symmetry. For 107 bulk crystals with that warning, the HSE06 gaps were within 0.1 eV of VASP's. Its effect on the slabs is untested.", "warnings": ["Nothing tests how far the two crystals would react in time, or whether this interface could be grown. Other faces, endings or oxygen contents can give very different values."], "caution": "Some of these results are doubtful; see the notes after them.", "substrate": {"formula": "GeO2", "space_group": "P3_121", "lattice_lengths_A": [4.927, 4.927, 5.651], "face": "(10-11)", "cells_in_the_ending": 1, "outer_planes_before_relaxing": "O, GeO at 0.9 Å, GeO₂ at 1.3 Å, GeO at 1.8 Å", "on_the_relaxed_bare_face": "each element's outermost atom lies at a depth of 0.0 Å for O and 1.1 Å for Ge", "hse06_gap_eV": 5.43, "r2scan_rvv10_gap_without_spin_orbit_coupling_eV": 4.14, "spin_orbit_coupling_included": true, "bare_ionisation_energy_eV": 9.49, "bare_electron_affinity_eV": 4.06}, "film": {"formula": "ZnAl2S4", "space_group": "Fd-3m", "lattice_lengths_A": [9.982, 9.982, 9.982], "face": "(100)", "cells_in_the_ending": 1, "outer_planes_before_relaxing": "AlS₂, Zn at 1.3 Å, Al₂S₄ at 2.6 Å (the cut goes through a plane of Al₂S₄, and leaves it partly filled, with AlS₂)", "on_the_relaxed_bare_face": "each element's outermost atom lies at a depth of 0.0 Å for S, 0.8 Å for Al and 1.3 Å for Zn", "note": "The lattice lengths are the unstrained crystal's, and the bare levels the strained film's.", "hse06_gap_eV": 3.41, "r2scan_rvv10_gap_without_spin_orbit_coupling_eV": 2.87, "spin_orbit_coupling_included": true, "bare_ionisation_energy_eV": 8.37, "bare_electron_affinity_eV": 4.96}, "fit": "2 cells of ZnAl₂S₄(100) on 3 of GeO₂(10-11), with [001] along [1-10-1], in 104.7 Å² and 274 atoms; the film is strained by +4.7% and +0.3% in the plane and −2.7% along its normal", "values": {"valence_offset_eV": null, "conduction_offset_eV": null, "work_of_separation_J_per_m2": null, "shortest_distance_across_A": null, "interface_dipole_eV": null, "alignment": null}, "standard_errors": {}, "definitions": {"valence_offset_eV": "The film's valence edge less the substrate's.", "conduction_offset_eV": "The film's conduction edge less the substrate's.", "work_of_separation_J_per_m2": "The energy to part the interface into two relaxed slabs, with the film still strained.", "shortest_distance_across_A": "The shortest distance between an atom of the substrate and one of the film.", "interface_dipole_eV": "How far joining raises the film's levels against the substrate's, from where a common vacuum level puts them."}, "search": ["GeO₂ ends, before relaxing and in one cell of its face, in O, GeO at 0.9 Å, GeO₂ at 1.3 Å, GeO at 1.8 Å", "ZnAl₂S₄ ends, before relaxing and in one cell of its face, in AlS₂, Zn at 1.3 Å, Al₂S₄ at 2.6 Å (the cut goes through a plane of Al₂S₄, and leaves it partly filled, with AlS₂)"], "other_endings": [], "bonding": null, "structure": {"cell_A": [[-7.391, -7.081, 0.0], [7.391, -7.081, 0.0], [0.0, 0.0, 56.0]], "symbols": "O O Ge O Ge O Ge O O O O Ge O Ge O Ge O O O O Ge O Ge O Ge O O O O Ge O Ge O Ge O O O O Ge O Ge O Ge O O O O Ge O Ge O Ge O O O O Ge O Ge O Ge O O O O Ge O Ge O Ge O O O O Ge O Ge O Ge O O O O Ge O Ge O Ge O O O O Ge O Ge O Ge O O O O Ge O Ge O Ge O O O O Ge O Ge O Ge O O O O Ge O Ge O Ge O O O O Ge O Ge O Ge O O O O Ge O Ge O Ge O O O O Ge O Ge O Ge O O O O Ge O Ge O Ge O O S Al S Zn S S Al Al S S Zn S S Al Al S S Zn S S Al Al S S Zn S S Al Al S S Zn S S Al Al S S Zn S S Al Al S S Zn S S Al Al S S Zn S Al S S Al S Zn S S Al Al S S Zn S S Al Al S S Zn S S Al Al S S Zn S S Al Al S S Zn S S Al Al S S Zn S S Al Al S S Zn S S Al Al S S Zn S Al S", "substrate_atoms": 162, "positions_from_the_learned_potential_A": [[-0.94, -5.15, 7.61], [-2.91, -3.05, 8.32], [1.49, -7.1, 9.71], [-0.14, -1.3, 8.91], [-1.86, -4.42, 8.76], [4.75, -7.35, 9.46], [3.93, -8.9, 9.36], [1.93, -5.46, 9.77], [-1.06, -3.73, 10.25], [3.9, -9.37, 11.07], [6.73, -7.45, 11.67], [-1.31, -4.34, 11.84], [-0.46, -5.86, 12.14], [0.34, -1.8, 12.3], [-2.89, -4.62, 12.53], [1.15, -6.08, 12.73], [-0.74, -3.03, 12.87], [3.76, -8.38, 13.66], [1.3, -6.62, 14.37], [-0.74, -4.89, 15.16], [3.56, -8.86, 15.33], [-3.02, -3.31, 15.62], [0.26, -6.21, 15.72], [-0.56, -2.03, 15.82], [-1.36, -3.56, 16.11], [4.19, -7.54, 16.28], [1.3, -5.81, 17.07], [-1.17, -4.05, 17.78], [4.19, -9.4, 18.57], [1.1, -6.29, 18.74], [-0.56, -0.74, 19.03], [-2.2, -3.64, 19.13], [-0.56, -6.54, 19.22], [3.56, -8.07, 19.51], [1.73, -4.97, 19.69], [-1.17, -3.23, 20.47], [3.76, -8.56, 21.18], [1.64, -6.77, 22.06], [-1.35, -3.69, 22.15], [-0.54, -5.18, 22.59], [0.33, -1.08, 22.59], [-3.0, -3.94, 22.62], [1.12, -5.43, 23.03], [-0.7, -2.39, 23.12], [3.76, -7.62, 23.74], [1.32, -5.79, 24.76], [-0.83, -4.26, 25.73], [3.5, -8.27, 25.31], [4.31, -9.81, 25.53], [0.27, -5.55, 26.12], [-0.51, -1.4, 26.06], [-1.52, -2.8, 26.31], [-0.64, -6.97, 26.57], [1.02, -5.04, 27.67], [3.99, -5.15, 7.61], [2.02, -3.05, 8.32], [6.42, -7.1, 9.71], [-2.61, -8.38, 8.91], [3.07, -4.42, 8.76], [-5.11, -7.35, 9.46], [1.46, -1.82, 9.36], [-0.54, -12.54, 9.77], [3.87, -3.73, 10.25], [1.43, -2.28, 11.07], [-3.12, -7.45, 11.67], [3.62, -4.34, 11.84], [4.47, -5.86, 12.14], [-2.12, -8.88, 12.3], [2.04, -4.62, 12.53], [6.08, -6.08, 12.73], [-3.2, -10.11, 12.87], [1.3, -1.3, 13.66], [6.22, -6.62, 14.37], [4.19, -4.89, 15.16], [1.1, -1.78, 15.33], [1.91, -3.31, 15.62], [5.19, -6.21, 15.72], [-3.02, -9.11, 15.82], [3.56, -3.56, 16.11], [-5.66, -7.54, 16.28], [-1.17, -12.89, 17.07], [3.76, -4.05, 17.78], [1.73, -2.31, 18.57], [6.03, -6.29, 18.74], [-3.02, -7.82, 19.03], [2.73, -3.64, 19.13], [4.37, -6.54, 19.22], [-6.29, -8.07, 19.51], [-0.74, -12.05, 19.69], [-3.63, -10.32, 20.47], [1.3, -1.47, 21.18], [6.73, -6.77, 22.24], [3.63, -3.71, 22.15], [4.44, -5.2, 22.59], [-2.15, -8.13, 22.54], [1.98, -3.95, 22.68], [-1.31, -12.52, 23.15], [-3.12, -9.48, 23.1], [-5.97, -7.89, 23.94], [-1.14, -12.86, 24.9], [4.01, -4.35, 25.75], [1.17, -1.17, 25.63], [2.0, -2.6, 26.22], [5.1, -5.68, 26.2], [-3.01, -8.38, 25.69], [-3.66, -9.83, 26.38], [4.2, -7.16, 26.42], [5.42, -5.45, 27.92], [1.52, -12.23, 7.61], [-0.45, -10.13, 8.32], [-3.44, -7.1, 9.71], [2.32, -8.38, 8.91], [0.6, -11.5, 8.76], [-0.18, -7.35, 9.46], [-1.0, -8.9, 9.36], [-3.0, -5.46, 9.77], [1.4, -10.81, 10.25], [-1.03, -9.37, 11.07], [1.8, -7.45, 11.67], [1.16, -11.42, 11.84], [-5.39, -5.86, 12.14], [2.81, -8.88, 12.3], [-0.42, -11.7, 12.53], [-3.77, -6.08, 12.73], [1.73, -10.11, 12.87], [-1.17, -8.38, 13.66], [-3.63, -6.62, 14.37], [1.73, -11.97, 15.16], [-1.36, -8.86, 15.33], [-0.56, -10.39, 15.62], [-4.66, -6.21, 15.72], [1.91, -9.11, 15.82], [1.1, -10.64, 16.11], [-0.74, -7.54, 16.28], [-3.63, -5.81, 17.07], [1.3, -11.13, 17.78], [-0.74, -9.4, 18.57], [-3.83, -6.29, 18.74], [1.91, -7.82, 19.03], [0.26, -10.72, 19.13], [-5.49, -6.54, 19.22], [-1.36, -8.07, 19.51], [-3.2, -4.97, 19.69], [1.3, -10.32, 20.47], [-1.17, -8.56, 21.18], [-3.16, -6.8, 22.07], [1.13, -10.82, 22.14], [-5.45, -5.25, 22.5], [2.68, -8.12, 22.46], [-0.49, -11.03, 22.76], [-3.79, -5.45, 22.98], [1.78, -9.48, 23.07], [-1.01, -7.73, 23.82], [-3.6, -5.86, 24.68], [1.6, -11.38, 25.5], [-1.29, -8.17, 25.47], [-0.64, -9.73, 25.97], [-4.67, -5.56, 26.02], [1.82, -8.47, 25.71], [1.06, -9.93, 26.26], [-5.64, -6.9, 26.57], [-3.78, -5.11, 27.43], [-2.25, -6.8, 48.39], [-3.85, -7.91, 47.5], [1.84, -2.08, 47.94], [-1.05, -6.37, 46.57], [3.54, -4.27, 45.71], [-3.79, -8.15, 45.25], [-2.09, -2.85, 45.17], [1.75, -2.65, 45.7], [-0.33, -1.19, 45.42], [-0.29, -4.41, 45.55], [-3.88, -6.01, 44.21], [1.47, -2.77, 43.21], [-1.84, -2.8, 42.93], [-0.16, -4.55, 43.08], [-0.19, -1.0, 43.07], [5.52, -6.27, 42.99], [-5.91, -6.29, 43.03], [-3.92, -9.82, 41.88], [-0.24, -0.82, 40.68], [-0.22, -4.67, 40.68], [1.62, -6.28, 40.63], [-2.08, -6.28, 40.63], [3.47, -4.67, 40.58], [-3.93, -7.9, 40.58], [-0.23, -2.75, 39.39], [5.15, -6.29, 38.26], [-5.6, -6.28, 38.26], [-3.92, -8.06, 38.2], [3.47, -4.52, 38.21], [1.79, -2.74, 38.15], [-2.24, -2.75, 38.15], [-0.23, -13.37, 37.02], [3.46, -4.36, 35.83], [-3.92, -8.21, 35.83], [-2.07, -2.74, 35.78], [1.62, -2.74, 35.78], [-0.22, -1.13, 35.73], [-0.23, -4.36, 35.73], [3.47, -6.29, 34.53], [1.47, -2.76, 33.35], [-1.89, -2.76, 33.35], [-0.19, -4.54, 33.35], [-0.19, -1.03, 33.39], [-1.88, -6.28, 33.39], [1.46, -6.31, 33.2], [-3.9, -9.66, 32.11], [-0.18, -0.79, 30.95], [-0.27, -4.78, 30.9], [1.72, -6.33, 30.8], [-2.15, -6.38, 31.14], [3.64, -4.72, 31.02], [-3.99, -7.75, 30.79], [-0.69, -2.79, 30.04], [2.08, -6.11, 28.43], [4.01, -4.82, 28.75], [-2.21, -2.46, 28.42], [5.14, -6.8, 48.39], [3.54, -7.91, 47.5], [1.84, -9.16, 47.94], [6.34, -6.37, 46.57], [-3.85, -4.27, 45.71], [3.61, -8.15, 45.25], [-2.09, -9.93, 45.17], [1.75, -9.73, 45.7], [-0.33, -8.27, 45.42], [-0.29, -11.49, 45.55], [3.51, -6.01, 44.21], [1.47, -9.85, 43.21], [-1.84, -9.88, 42.93], [-0.16, -11.63, 43.08], [-0.19, -8.08, 43.07], [-1.87, -6.27, 42.99], [1.48, -6.29, 43.03], [3.47, -9.82, 41.88], [-0.24, -7.9, 40.68], [-0.22, -11.75, 40.68], [-5.77, -6.28, 40.63], [5.32, -6.28, 40.63], [-3.92, -4.67, 40.58], [3.46, -7.9, 40.58], [-0.23, -9.83, 39.39], [-2.24, -6.29, 38.26], [1.79, -6.28, 38.26], [3.47, -8.06, 38.2], [-3.93, -4.52, 38.21], [1.79, -9.82, 38.15], [-2.24, -9.84, 38.15], [-0.23, -6.28, 37.02], [-3.93, -4.36, 35.83], [3.47, -8.21, 35.83], [-2.07, -9.82, 35.78], [1.62, -9.83, 35.78], [-0.22, -8.21, 35.73], [-0.23, -11.44, 35.73], [-3.92, -6.29, 34.53], [1.45, -9.82, 33.35], [-1.9, -9.8, 33.38], [-0.25, -11.55, 33.36], [-0.21, -8.07, 33.33], [5.56, -6.32, 33.48], [-5.97, -6.25, 33.4], [3.47, -9.68, 32.15], [-0.35, -7.92, 30.84], [-0.29, -11.83, 30.92], [-5.7, -6.25, 31.16], [5.3, -6.39, 31.26], [-3.92, -4.62, 30.79], [3.55, -7.86, 30.72], [-0.7, -9.9, 29.58], [1.42, -9.9, 28.45], [-3.97, -3.91, 28.62], [-3.0, -9.7, 28.52]], "relaxed_positions_A": [[-0.94, -5.15, 7.61], [-2.91, -3.05, 8.32], [1.49, -7.1, 9.71], [-0.14, -1.3, 8.91], [-1.86, -4.42, 8.76], [4.75, -7.35, 9.46], [3.93, -8.9, 9.36], [1.93, -5.46, 9.77], [-1.06, -3.73, 10.25], [3.9, -9.37, 11.07], [6.73, -7.45, 11.67], [-1.31, -4.34, 11.84], [-0.46, -5.86, 12.14], [0.34, -1.8, 12.3], [-2.89, -4.62, 12.53], [1.15, -6.08, 12.73], [-0.74, -3.03, 12.87], [3.76, -8.38, 13.66], [1.3, -6.62, 14.37], [-0.74, -4.89, 15.16], [3.56, -8.86, 15.33], [-3.02, -3.31, 15.62], [0.26, -6.21, 15.72], [-0.56, -2.03, 15.82], [-1.36, -3.56, 16.11], [4.19, -7.54, 16.28], [1.3, -5.81, 17.07], [-1.17, -4.05, 17.78], [4.19, -9.4, 18.57], [1.1, -6.29, 18.74], [-0.56, -0.74, 19.03], [-2.2, -3.64, 19.13], [-0.56, -6.54, 19.22], [3.56, -8.07, 19.51], [1.73, -4.97, 19.69], [-1.17, -3.23, 20.47], [3.76, -8.56, 21.18], [1.7, -6.81, 22.07], [-1.33, -3.72, 22.15], [-0.53, -5.23, 22.55], [0.24, -1.02, 22.5], [-2.98, -3.96, 22.65], [1.13, -5.47, 23.04], [-0.69, -2.39, 23.08], [3.86, -7.7, 23.77], [1.33, -5.93, 24.74], [-0.71, -4.31, 25.55], [3.64, -8.26, 25.39], [4.39, -9.83, 25.67], [0.24, -5.67, 26.08], [-0.55, -1.36, 25.86], [-1.35, -2.86, 26.26], [-0.71, -7.05, 26.54], [1.03, -5.26, 27.65], [3.99, -5.15, 7.61], [2.02, -3.05, 8.32], [6.42, -7.1, 9.71], [-2.61, -8.38, 8.91], [3.07, -4.42, 8.76], [-5.11, -7.35, 9.46], [1.46, -1.82, 9.36], [-0.54, -12.54, 9.77], [3.87, -3.73, 10.25], [1.43, -2.28, 11.07], [-3.12, -7.45, 11.67], [3.62, -4.34, 11.84], [4.47, -5.86, 12.14], [-2.12, -8.88, 12.3], [2.04, -4.62, 12.53], [6.08, -6.08, 12.73], [-3.2, -10.11, 12.87], [1.3, -1.3, 13.66], [6.22, -6.62, 14.37], [4.19, -4.89, 15.16], [1.1, -1.78, 15.33], [1.91, -3.31, 15.62], [5.19, -6.21, 15.72], [-3.02, -9.11, 15.82], [3.56, -3.56, 16.11], [-5.66, -7.54, 16.28], [-1.17, -12.89, 17.07], [3.76, -4.05, 17.78], [1.73, -2.31, 18.57], [6.03, -6.29, 18.74], [-3.02, -7.82, 19.03], [2.73, -3.64, 19.13], [4.37, -6.54, 19.22], [-6.29, -8.07, 19.51], [-0.74, -12.05, 19.69], [-3.63, -10.32, 20.47], [1.3, -1.47, 21.18], [6.58, -6.78, 22.06], [3.57, -3.71, 22.15], [4.4, -5.2, 22.5], [-2.15, -8.16, 22.56], [1.92, -3.97, 22.64], [-1.36, -12.53, 23.05], [-3.2, -9.46, 23.09], [-6.12, -7.56, 23.79], [-1.17, -12.86, 24.76], [3.9, -4.41, 25.45], [1.11, -1.08, 25.41], [1.83, -2.66, 25.47], [5.08, -5.56, 26.09], [-2.94, -8.66, 25.95], [-4.01, -10.02, 26.22], [4.4, -7.13, 26.45], [5.62, -4.98, 27.61], [1.52, -12.23, 7.61], [-0.45, -10.13, 8.32], [-3.44, -7.1, 9.71], [2.32, -8.38, 8.91], [0.6, -11.5, 8.76], [-0.18, -7.35, 9.46], [-1.0, -8.9, 9.36], [-3.0, -5.46, 9.77], [1.4, -10.81, 10.25], [-1.03, -9.37, 11.07], [1.8, -7.45, 11.67], [1.16, -11.42, 11.84], [-5.39, -5.86, 12.14], [2.81, -8.88, 12.3], [-0.42, -11.7, 12.53], [-3.77, -6.08, 12.73], [1.73, -10.11, 12.87], [-1.17, -8.38, 13.66], [-3.63, -6.62, 14.37], [1.73, -11.97, 15.16], [-1.36, -8.86, 15.33], [-0.56, -10.39, 15.62], [-4.66, -6.21, 15.72], [1.91, -9.11, 15.82], [1.1, -10.64, 16.11], [-0.74, -7.54, 16.28], [-3.63, -5.81, 17.07], [1.3, -11.13, 17.78], [-0.74, -9.4, 18.57], [-3.83, -6.29, 18.74], [1.91, -7.82, 19.03], [0.26, -10.72, 19.13], [-5.49, -6.54, 19.22], [-1.36, -8.07, 19.51], [-3.2, -4.97, 19.69], [1.3, -10.32, 20.47], [-1.17, -8.56, 21.18], [-3.11, -6.81, 22.01], [1.14, -10.82, 22.14], [-5.42, -5.25, 22.41], [2.73, -8.14, 22.52], [-0.5, -11.05, 22.68], [-3.78, -5.5, 22.94], [1.8, -9.51, 23.07], [-1.05, -7.89, 23.89], [-3.56, -6.03, 24.59], [1.79, -11.45, 25.49], [-1.26, -8.39, 25.56], [-0.41, -9.84, 26.04], [-4.52, -5.66, 26.01], [1.95, -8.52, 25.67], [1.31, -10.01, 26.34], [-5.53, -7.02, 26.49], [-3.49, -5.32, 27.34], [-1.58, -6.96, 48.3], [-3.18, -8.07, 47.41], [2.51, -2.24, 47.86], [-0.38, -6.52, 46.49], [4.21, -4.43, 45.63], [-3.12, -8.31, 45.17], [-1.42, -3.01, 45.09], [2.42, -2.81, 45.61], [0.34, -1.35, 45.34], [0.38, -4.57, 45.47], [-3.21, -6.17, 44.13], [2.14, -2.93, 43.13], [-1.17, -2.95, 42.84], [0.51, -4.71, 43.0], [0.48, -1.16, 42.99], [6.19, -6.42, 42.91], [-5.24, -6.44, 42.94], [-3.25, -9.98, 41.8], [0.43, -0.98, 40.6], [0.45, -4.83, 40.6], [2.29, -6.44, 40.55], [-1.41, -6.44, 40.55], [4.14, -4.82, 40.5], [-3.26, -8.06, 40.5], [0.44, -2.9, 39.31], [5.82, -6.45, 38.18], [-4.93, -6.44, 38.18], [-3.25, -8.21, 38.12], [4.14, -4.67, 38.12], [2.46, -2.89, 38.07], [-1.57, -2.91, 38.07], [0.44, -13.52, 36.94], [4.13, -4.52, 35.75], [-3.25, -8.37, 35.74], [-1.4, -2.9, 35.7], [2.29, -2.9, 35.7], [0.45, -1.28, 35.65], [0.44, -4.52, 35.65], [4.14, -6.44, 34.45], [2.15, -2.91, 33.3], [-1.24, -2.91, 33.29], [0.5, -4.66, 33.26], [0.44, -1.19, 33.23], [-1.21, -6.4, 33.33], [2.14, -6.44, 33.13], [-3.2, -9.91, 32.02], [0.47, -1.04, 30.84], [0.38, -4.89, 30.83], [2.25, -6.48, 30.65], [-1.47, -6.52, 31.08], [4.25, -4.86, 30.8], [-3.27, -7.95, 30.74], [0.84, -3.66, 28.94], [2.22, -6.41, 28.28], [5.1, -3.89, 28.86], [-1.42, -2.93, 28.44], [5.81, -6.96, 48.3], [4.21, -8.07, 47.41], [2.51, -9.32, 47.86], [7.01, -6.52, 46.49], [-3.18, -4.43, 45.63], [4.28, -8.31, 45.17], [-1.42, -10.09, 45.09], [2.42, -9.89, 45.61], [0.34, -8.43, 45.34], [0.38, -11.65, 45.47], [4.18, -6.17, 44.13], [2.14, -10.01, 43.13], [-1.17, -10.03, 42.84], [0.51, -11.79, 43.0], [0.48, -8.24, 42.99], [-1.2, -6.42, 42.91], [2.15, -6.44, 42.94], [4.14, -9.98, 41.8], [0.43, -8.06, 40.6], [0.45, -11.91, 40.6], [-5.1, -6.44, 40.55], [5.99, -6.44, 40.55], [-3.25, -4.82, 40.5], [4.13, -8.06, 40.5], [0.44, -9.98, 39.31], [-1.57, -6.45, 38.18], [2.46, -6.44, 38.18], [4.14, -8.21, 38.12], [-3.26, -4.67, 38.12], [2.46, -9.97, 38.07], [-1.57, -9.99, 38.07], [0.44, -6.44, 36.94], [-3.26, -4.52, 35.75], [4.14, -8.37, 35.74], [-1.4, -9.98, 35.7], [2.29, -9.98, 35.7], [0.45, -8.37, 35.65], [0.44, -11.6, 35.65], [-3.25, -6.44, 34.45], [2.14, -9.98, 33.29], [-1.22, -9.97, 33.32], [0.43, -11.75, 33.25], [0.48, -8.22, 33.26], [6.18, -6.48, 33.35], [-5.29, -6.44, 33.35], [4.14, -9.81, 31.98], [0.34, -8.07, 30.88], [0.44, -12.03, 30.88], [-5.15, -6.57, 31.09], [5.99, -6.57, 31.09], [-3.32, -4.84, 30.71], [4.16, -7.98, 30.57], [-0.22, -9.98, 29.66], [1.98, -10.03, 28.44], [-3.44, -4.13, 28.55], [-4.38, -9.92, 28.38]], "largest_force_eV_per_A": 0.037}, "notes_on_the_results": {"warnings": ["Alone, the slab of GeO₂ has states deep in its gap, as a face that isn't fully reconstructed does. Its bare levels, the dipole and the work may therefore be far from a real surface's, and so may the line-up where the crystals hardly bond.", "ZnAl₂S₄'s bare levels, and so the dipole, are those of its partly filled plane, and may be far from a real surface's. So may the line-up, where the crystals hardly bond.", "The joined cell has rearranged, moving an atom of S in ZnAl₂S₄ by 3.5 Å, and another search could end elsewhere.", "The crystals have begun to react or mix, and the values include that. These atoms have lost at least half of their shortest bonds to their own crystal, and are bonded to the other: 1 S of ZnAl₂S₄ (from Al to O).", "Alone, the slab of GeO₂ has rearranged, moving an atom of O by 2.0 Å. Its bare levels are that slab's, and the work is measured against it.", "Alone, the slab of ZnAl₂S₄ has rearranged, moving an atom of S by 3.6 Å. Its bare levels are that slab's, and the work is measured against it.", "The method joins the film to the table's slab again only where under 0.5 J/m² of work is left, so this joined cell is the search's own, and may not be the lowest. A lower one would have a higher work, and could have another line-up and dipole.", "The comparison with measurements had each search's own bare slabs and joined cell, so it doesn't test a work that is found this way."], "why_null": "Values of valence_offset_eV, conduction_offset_eV, work_of_separation_J_per_m2, shortest_distance_across_A, interface_dipole_eV, alignment and bonding that aren't known to be sound are left out."}, "run_times": ["structure search with the learned potential PET-MAD and D3 (274 atoms): 1,122 s on 16 vCPUs (AMD EPYC).", "r²SCAN+rVV10 potentials and edges of a bulk crystal in our DFT code, 2 runs (9 to 14 atoms): 4 to 11 s each on 16 vCPUs (AMD EPYC, Intel Xeon).", "HSE06 band edges of a bulk crystal in our DFT code, 2 runs (9 to 14 atoms): 9 to 12 s each on 16 vCPUs (AMD EPYC).", "r²SCAN+rVV10 relaxation of a slab in our DFT code, 5 runs (112 to 274 atoms): 88 to 3,010 s each on 16 vCPUs (AMD EPYC, Intel Xeon).", "r²SCAN+rVV10 single point of a slab in our DFT code, 3 runs (112 to 274 atoms): 56 to 431 s each on 16 vCPUs (Intel Xeon).", "r²SCAN+rVV10 single point of the table's slab in our DFT code (162 atoms): 46 s on 16 vCPUs (Intel Xeon).", "HSE06 band edges of GeO₂, at listed points and over the zone, in our DFT code (9 atoms): 12 s on 16 vCPUs (Intel Xeon).", "HSE06 band edges of ZnAl₂S₄, at listed points and over the zone, in our DFT code (14 atoms): 23 s on 16 vCPUs (Intel Xeon)."]}